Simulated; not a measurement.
{"series": "The 180° wall on (10-10), the zigzag inversion boundary IDB*, in AlN alloyed with Sc and Y in the ratio 1:1, in arrangement 1", "what_changes": "the share of its Al that is replaced", "about": "These values are gathered from the members' own records, and the series may have further members that aren't given here. A pair of members is compared in the methods that have both. The methods disagree on it if two put it in opposite orders, each by more than any stated margin, and it's otherwise too close to tell if one is within that margin. Signs are counted likewise. A percentage is null where the mean size is within the margin. Agreement between methods doesn't show that they're right.", "quantities": [{"quantity": "the wall's energy, in mJ/m²", "methods_and_checks": ["Plane-wave PAW DFT at 0 K in the DFT code. The structures are r²SCAN+rVV10's, and the other methods are single points on those, scaled to their own lattices. No directly measured wall energy was found to check these against."], "members": [{"member": "7.4%", "r²SCAN+rVV10": 220.0, "r²SCAN": 209.0, "PBEsol": 214.0, "LDA": 226.0, "HSE06": 210.0}, {"member": "16.7%", "r²SCAN+rVV10": 197.0, "r²SCAN": 187.0, "PBEsol": 188.0, "LDA": 199.0, "HSE06": 185.0}, {"member": "25.9%", "r²SCAN+rVV10": 159.0, "r²SCAN": 150.0, "PBEsol": 146.0, "LDA": 156.0, "HSE06": 146.0}, {"member": "33.3%", "r²SCAN+rVV10": 158.0, "r²SCAN": 150.0, "PBEsol": 143.0, "LDA": 152.0, "HSE06": 146.0}, {"member": "42.6%", "r²SCAN+rVV10": 184.0, "r²SCAN": 176.0, "PBEsol": 164.0, "LDA": 175.0, "HSE06": 171.0}, {"member": "50.0%", "r²SCAN+rVV10": 156.0, "r²SCAN": 152.0, "PBEsol": 134.0, "LDA": 141.0, "HSE06": 146.0}], "agreement": {"margin": 10.0, "all methods": {"on_each_member's_sign": {"agree": 6, "disagree": 0}, "on_each_pair's_order": {"agree": 12, "disagree": 0, "too_close_to_tell": 3}}, "r²SCAN against r²SCAN+rVV10": {"on_each_member's_sign": {"agree": 6, "disagree": 0}, "on_each_pair's_order": {"agree": 12, "disagree": 0, "too_close_to_tell": 3}, "mean_difference": -8.33, "mean_absolute_difference_as_percent_of_the_mean_size": 4.7, "mean_absolute_difference_in_changes_between_members_as_percent_of_their_mean_size": 9.1}, "PBEsol against r²SCAN+rVV10": {"on_each_member's_sign": {"agree": 6, "disagree": 0}, "on_each_pair's_order": {"agree": 12, "disagree": 0, "too_close_to_tell": 3}, "mean_difference": -14.2, "mean_absolute_difference_as_percent_of_the_mean_size": 7.9, "mean_absolute_difference_in_changes_between_members_as_percent_of_their_mean_size": 24.9}, "LDA against r²SCAN+rVV10": {"on_each_member's_sign": {"agree": 6, "disagree": 0}, "on_each_pair's_order": {"agree": 12, "disagree": 0, "too_close_to_tell": 3}, "mean_difference": -4.17, "mean_absolute_difference_as_percent_of_the_mean_size": 3.8, "mean_absolute_difference_in_changes_between_members_as_percent_of_their_mean_size": 30.5}, "HSE06 against r²SCAN+rVV10": {"on_each_member's_sign": {"agree": 6, "disagree": 0}, "on_each_pair's_order": {"agree": 12, "disagree": 0, "too_close_to_tell": 3}, "mean_difference": -11.7, "mean_absolute_difference_as_percent_of_the_mean_size": 6.5, "mean_absolute_difference_in_changes_between_members_as_percent_of_their_mean_size": 5.2}}}, {"quantity": "the mean barrier to one step of the wall, in mJ/m²", "methods_and_checks": ["Plane-wave PAW DFT at 0 K in the DFT code. The structures are r²SCAN+rVV10's, and the other methods are single points on those, scaled to their own lattices. These barriers are for a periodic cell, and none has been checked against a measurement. In AlN eight defects' effects on one changed by 100% of their mean size, on average, in a cell of twice the area. The wall was held flat, so that all the rows of atoms in one plane reverse together. A wall that moves row by row meets lower barriers."], "members": [{"member": "7.4%", "r²SCAN+rVV10": 523.0, "r²SCAN": 522.0, "PBEsol": 478.0, "LDA": 503.0, "HSE06": 518.0}, {"member": "16.7%", "r²SCAN+rVV10": 491.0, "r²SCAN": 491.0, "PBEsol": 445.0, "LDA": 467.0, "HSE06": 485.0}, {"member": "25.9%", "r²SCAN+rVV10": 388.0, "r²SCAN": 388.0, "PBEsol": 349.0, "LDA": 366.0, "HSE06": 383.0}, {"member": "33.3%", "r²SCAN+rVV10": 375.0, "r²SCAN": 376.0, "PBEsol": 337.0, "LDA": 353.0, "HSE06": 370.0}, {"member": "42.6%", "r²SCAN+rVV10": 233.0, "r²SCAN": 234.0, "PBEsol": 212.0, "LDA": 222.0, "HSE06": 231.0}, {"member": "50.0%", "r²SCAN+rVV10": 223.0, "r²SCAN": 223.0, "PBEsol": 201.0, "LDA": 212.0, "HSE06": 220.0}], "agreement": {"margin": 10.0, "all methods": {"on_each_member's_sign": {"agree": 6, "disagree": 0}, "on_each_pair's_order": {"agree": 14, "disagree": 0, "too_close_to_tell": 1}}, "r²SCAN against r²SCAN+rVV10": {"on_each_member's_sign": {"agree": 6, "disagree": 0}, "on_each_pair's_order": {"agree": 14, "disagree": 0, "too_close_to_tell": 1}, "mean_difference": 0.167, "mean_absolute_difference_as_percent_of_the_mean_size": 0.1, "mean_absolute_difference_in_changes_between_members_as_percent_of_their_mean_size": 0.6}, "PBEsol against r²SCAN+rVV10": {"on_each_member's_sign": {"agree": 6, "disagree": 0}, "on_each_pair's_order": {"agree": 14, "disagree": 0, "too_close_to_tell": 1}, "mean_difference": -35.2, "mean_absolute_difference_as_percent_of_the_mean_size": 9.4, "mean_absolute_difference_in_changes_between_members_as_percent_of_their_mean_size": 8.5}, "LDA against r²SCAN+rVV10": {"on_each_member's_sign": {"agree": 6, "disagree": 0}, "on_each_pair's_order": {"agree": 14, "disagree": 0, "too_close_to_tell": 1}, "mean_difference": -18.3, "mean_absolute_difference_as_percent_of_the_mean_size": 4.9, "mean_absolute_difference_in_changes_between_members_as_percent_of_their_mean_size": 4.4}, "HSE06 against r²SCAN+rVV10": {"on_each_member's_sign": {"agree": 6, "disagree": 0}, "on_each_pair's_order": {"agree": 14, "disagree": 0, "too_close_to_tell": 1}, "mean_difference": -4.33, "mean_absolute_difference_as_percent_of_the_mean_size": 1.2, "mean_absolute_difference_in_changes_between_members_as_percent_of_their_mean_size": 1.1}}}]}